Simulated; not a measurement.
{"formula": "CsLiGd2S4", "space_group": "Cmcm", "property": "magnetic ground state among collinear orders", "method": {"name": "r²SCAN+rVV10", "program": "dft", "known_error": "On compounds whose moments are Gd's in our tests, it told rightly whether a magnet has a net moment or is an antiferromagnet in 74 of 88, and gave a net moment to 14 of the 68 antiferromagnets. Its competing phases and elements may have used any of our builds. Put on one zero, their energies agreed within 0.13 meV per atom in nine of ten, but about one magnetic run in fifty ended in another state."}, "notes": ["The moments are spins alone, and a site's is that within a sphere whose radius is about 0.4 of its atom's shortest bond.", "The gap in r²SCAN+rVV10 is typically 20 to 30% too narrow, by our tests."], "caution": "Some of these results are doubtful; see the notes after them.", "values": {"magnetic_order": "antiferromagnetic", "kind_of_order_is_decided_in_this_method": true, "net_moment_μB_per_formula_unit": 0.0, "site_moments_μB": {"Gd": [6.97, -6.97]}, "list_of_orders": [{"order": "the ground state's order (spins opposed in 1/3 of the Gd–Gd pairs at 4.09 Å, all at 4.16 Å, all at 5.38 Å and all at 5.78 Å)", "energy_meV_per_magnetic_atom": -3.4}, {"order": "spins opposed in 2/3 of the Gd–Gd pairs at 4.09 Å, half at 4.16 Å, all at 5.38 Å and all at 5.78 Å", "energy_meV_per_magnetic_atom": -3.1}, {"order": "spins opposed in 1/3 of the Gd–Gd pairs at 4.09 Å, all at 4.16 Å, none at 5.38 Å and all at 5.78 Å", "energy_meV_per_magnetic_atom": -2.8}, {"order": "spins opposed in 2/3 of the Gd–Gd pairs at 4.09 Å, half at 4.16 Å, none at 5.38 Å and all at 5.78 Å", "energy_meV_per_magnetic_atom": -2.5}, {"order": "parallel spins", "energy_meV_per_magnetic_atom": 0}]}, "structure": {"cell": {"a": 4.089, "b": 13.88, "c": 14.122}, "sites": [["Cs", "4c", 0, 0.1046, 0.25], ["Li", "4c", 0, 0.8254, 0.25], ["Gd", "8f", 0, 0.3658, 0.0595], ["S", "4a", 0, 0, 0], ["S", "4c", 0, 0.4104, 0.25], ["S", "8f", 0, 0.258, 0.6035]], "relaxed_in": "r²SCAN+rVV10", "starting_structure": "a guess, made by putting other elements into another crystal's structure, and relaxing or resizing it with learned potentials"}, "ground_state": {"method": "r²SCAN+rVV10", "program": "dft", "energy_above_hull_meV_per_atom": 0}, "notes_on_the_results": {"notes": ["By their coarse meshes of k-points, the list's energies can be several meV off.", "Spins are opposed in 1/3 of the Gd–Gd pairs at 4.09 Å and in all at 4.16 Å. The spins form alternating (001) layers, 1.7 to 5.4 Å apart. The pairs that S bridges at over 140° are Gd–S–Gd at 5.38 Å (154°) and 5.78 Å (180°), all opposed.", "This is the lowest state found from 13 collinear starts. The list's distances and energies, per Gd, are from rougher runs with fewer k-points, on the structure relaxed from parallel spins. With the full k-points, and relaxed only where that promised a gain, this state lies 3.2 meV per Gd below parallel spins. Relaxing this order promised next to no gain, so its structure is the one to which the parallel start relaxed. The list leaves out further states, from −2.0 up."]}}